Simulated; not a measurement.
{"material": "Fm-3m CaSe(100) on Fm-3m LiI(100)", "family": "junctions of semiconductors and insulators", "design": {"substrate": "LiI", "film": "CaSe", "fit": 1}, "method": "One abrupt interface between two stoichiometric slabs in vacuum, at 0 K, with the film strained to the substrate. Indices are on the axes of each space group's standard setting. Each crystal was relaxed beforehand in r²SCAN+rVV10 in VASP. The learned potential PET-MAD ranked its faces and endings, and with D3 chose the arrangement, and but for magnetic metals and some other magnets set the film's thinning and inner displacements and each slab's far face, which DFT holds as they are. r²SCAN+rVV10 in our DFT code (PAW, 480 eV, dipole correction) relaxed up to 6 Å on each side of the interface, and the same atoms of each slab alone, for up to three pairs of endings. The values are those of the pair with the highest work of separation less the cost of its two cuts, which is the potential's less what the bare slabs gain in DFT. Band edges are those of the unstrained bulk crystals in HSE06, plus any spin–orbit shift from r²SCAN in VASP, lined up by the atoms' potentials in each slab's middle, and followed to the interface along any field there.", "check_against_measurements": {"summary": "The valence offsets were compared with published measurements on 103 pairs, whatever face was measured, and the conduction offsets on 40, many of them derived from measured gaps. They were 0.91 and 0.93 eV off (root mean square). Half of the valence offsets were within 0.38 eV, but 19 missed by over 1 eV, and the worst by 3.9 eV. Sorted afterwards, those with a face that is said to be made neutral by a partly filled plane, or with a warning of a field, did no better than predicting no change, and those with a gap of over 6 eV were about 1.2 eV off. The work and the dipole are unchecked. About a fifth of the library was added after this comparison: most of its magnets, ordered alloys and semimetals, every crystal of over 24 atoms, and those with Pr, Nd or a noble gas.", "properties": {"valence offset": {"bar": "missed, with a mean error in a change of 0.92 eV, against a bar of 0.35 and 1.76 for predicting no change", "least_change_taken_as_resolved": "0.95 eV"}, "conduction offset": {"bar": "missed, with a mean error in a change of 0.70 eV, against a bar of 0.35 and 1.42 for predicting no change", "least_change_taken_as_resolved": "0.95 eV"}}}, "known_limit": "Our DFT code often warns that a k-mesh, which is shifted off Γ, lacks the crystal's symmetry. For 107 bulk crystals with that warning, the HSE06 gaps were within 0.1 eV of VASP's. Its effect on the slabs is untested.", "warnings": ["Nothing tests how far the two crystals would react in time, or whether this interface could be grown. Other faces, endings or oxygen contents can give very different values."], "substrate": {"formula": "LiI", "space_group": "Fm-3m", "lattice_lengths_A": [5.97, 5.97, 5.97], "face": "(100)", "cells_in_the_ending": 1, "outer_planes_before_relaxing": "LiI, LiI at 3.0 Å", "on_the_relaxed_bare_face": "each element's outermost atom lies at a depth of 0.0 Å for I and 0.3 Å for Li", "hse06_gap_eV": 4.96, "r2scan_rvv10_gap_without_spin_orbit_coupling_eV": 4.96, "spin_orbit_coupling_included": true, "bare_ionisation_energy_eV": 6.14, "bare_electron_affinity_eV": 1.17}, "film": {"formula": "CaSe", "space_group": "Fm-3m", "lattice_lengths_A": [5.92, 5.92, 5.92], "face": "(100)", "cells_in_the_ending": 1, "outer_planes_before_relaxing": "CaSe, CaSe at 3.0 Å", "on_the_relaxed_bare_face": "each element's outermost atom lies at a depth of 0.0 Å for Se and 0.1 Å for Ca", "note": "The lattice lengths are the unstrained crystal's, and the bare levels the strained film's.", "hse06_gap_eV": 2.85, "r2scan_rvv10_gap_without_spin_orbit_coupling_eV": 2.46, "spin_orbit_coupling_included": true, "bare_ionisation_energy_eV": 5.06, "bare_electron_affinity_eV": 2.21}, "fit": "1 cell of CaSe(100) on 1 of LiI(100), with [01-1] along [011], in 17.8 Å² and 28 atoms; the film is strained by +0.8% and +0.8% in the plane and −0.1% along its normal", "values": {"valence_offset_eV": 0.22, "conduction_offset_eV": -1.9, "work_of_separation_J_per_m2": 0.69, "shortest_distance_across_A": 2.66, "interface_dipole_eV": -0.86, "alignment": "straddling (type I), with the lower conduction edge in CaSe and the higher valence edge in CaSe"}, "standard_errors": {}, "definitions": {"valence_offset_eV": "The film's valence edge less the substrate's.", "conduction_offset_eV": "The film's conduction edge less the substrate's.", "work_of_separation_J_per_m2": "The energy to part the interface into two relaxed slabs, with the film still strained.", "shortest_distance_across_A": "The shortest distance between an atom of the substrate and one of the film.", "interface_dipole_eV": "How far joining raises the film's levels against the substrate's, from where a common vacuum level puts them."}, "search": ["the learned potential PET-MAD, with D3's dispersion, relaxed 32 placings, and has a work of separation of 0.70 J/m² for this one", "LiI ends, before relaxing and in one cell of its face, in LiI, LiI at 3.0 Å", "CaSe ends, before relaxing and in one cell of its face, in CaSe, CaSe at 3.0 Å"], "other_endings": [], "bonding": "shortest distance across 2.66 Å (Se–Li, the film's atom first); contacts within 1.17 times their covalent radii and 0.7 Å of both atoms' shortest: Se–Li 5.6 per nm² at 2.66 Å, Ca–I 5.6 per nm² at 3.12 Å", "structure": {"cell_A": [[4.222, 0.0, 0.0], [0.0, 4.222, 0.0], [0.0, 0.0, 51.84]], "symbols": "Li I Li I Li I Li I Li I Li I Li I Ca Se Ca Se Ca Se Ca Se Ca Se Ca Se Ca Se", "substrate_atoms": 14, "positions_from_the_learned_potential_A": [[0.01, 0.0, 6.89], [2.12, 2.11, 6.62], [2.12, 2.12, 9.55], [0.0, 4.22, 9.68], [0.0, 4.22, 12.6], [2.11, 2.11, 12.6], [2.11, 2.11, 15.58], [0.0, 0.0, 15.58], [0.0, 4.22, 18.57], [2.11, 2.11, 18.57], [2.08, 2.11, 21.42], [4.21, 4.22, 21.55], [4.21, 4.21, 24.75], [2.1, 2.1, 24.42], [2.09, 2.11, 45.11], [4.2, 4.22, 45.22], [4.2, 4.22, 42.26], [2.09, 2.11, 42.22], [2.09, 2.11, 39.29], [4.2, 4.22, 39.29], [4.2, 4.22, 36.33], [2.09, 2.11, 36.33], [2.09, 2.11, 33.38], [4.2, 4.22, 33.38], [4.2, 4.22, 30.41], [2.09, 2.11, 30.44], [2.09, 2.11, 27.52], [4.2, 4.22, 27.46]], "relaxed_positions_A": [[0.01, 0.0, 6.89], [2.12, 2.11, 6.62], [2.12, 2.12, 9.55], [0.0, 4.22, 9.68], [0.0, 4.22, 12.6], [2.11, 2.11, 12.6], [2.11, 2.11, 15.58], [0.0, 0.0, 15.58], [0.0, 4.22, 18.57], [2.11, 2.11, 18.57], [2.09, 2.11, 21.46], [4.21, 4.22, 21.53], [4.21, 4.21, 24.82], [2.1, 2.11, 24.43], [2.09, 2.11, 45.12], [4.2, 4.22, 45.23], [4.2, 4.22, 42.28], [2.09, 2.11, 42.24], [2.09, 2.11, 39.31], [4.2, 4.22, 39.31], [4.2, 4.22, 36.35], [2.09, 2.11, 36.35], [2.09, 2.11, 33.39], [4.2, 4.22, 33.39], [4.2, 4.22, 30.44], [2.09, 2.11, 30.46], [2.09, 2.11, 27.56], [4.2, 4.22, 27.47]], "largest_force_eV_per_A": 0.046}, "run_times": ["structure search with the learned potential PET-MAD and D3 (28 atoms): 70 s on 16 vCPUs (AMD EPYC).", "r²SCAN+rVV10 potentials and edges of a bulk crystal in our DFT code, 2 runs (2 atoms): 4 to 9 s each on 16 vCPUs (AMD EPYC).", "HSE06 band edges of a bulk crystal in our DFT code, 2 runs (2 atoms): 5 to 6 s each on 16 vCPUs (AMD EPYC).", "r²SCAN+rVV10 relaxation of a slab in our DFT code, 3 runs (14 to 28 atoms): 14 to 40 s each on 16 vCPUs (AMD EPYC).", "r²SCAN+rVV10 single point of a slab in our DFT code, 3 runs (14 to 28 atoms): 7 to 28 s each on 16 vCPUs (AMD EPYC)."]}